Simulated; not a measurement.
{"formula": "GdSb5O12", "space_group": "R-3m", "property": "refractive index and optical absorption", "method": {"name": "r²SCAN by independent particles, moved to HSE06's gap, without excitons, local fields, phonons or spin–orbit coupling", "program": "dft", "known_error": "We have no test on magnets, and in our tests on 54 other crystals with direct gaps over 1.2 eV, it missed the refractive index measured below the gap by 3% on average."}, "notes": ["In a magnet one shift for all transitions is crude, and those within an ion's own shell, which colour many such crystals, are missing. If p, d or f levels of Sb form a band edge, spin–orbit coupling mixes them, which can brighten a weak or forbidden transition, though not one that parity forbids, and can shrink the spread between polarisations. r²SCAN misplaces the f levels of Gd, so the transitions from or to them are unreliable.", "Spin–orbit coupling, which is left out, narrows the band gap by an estimated 0.11 eV, and may move the onsets by as much.", "Coordinates of k are in the reciprocal axes of the conventional cell.", "The remaining notes are on the crystal's structure and ground state.", "The gap in r²SCAN is typically 20 to 30% too narrow, by our tests.", "With spin–orbit coupling a gap in r²SCAN is usually too narrow, so it needn't be nearer the real one than the gap without.", "r²SCAN can choose the wrong magnetic order, or give one to a crystal that really has none."], "caution": "The crystal's structure or ground state is in some doubt; see the notes after the results.", "structure": {"cell": {"a": 7.28, "c": 16.088}, "sites": [["Gd", "3a", 0, 0, 0], ["Sb", "6c", 0, 0, 0.3526], ["Sb", "9d", 0.5, 0, 0.5], ["O", "18h", 0.124, 0.876, 0.1313], ["O", "18h", 0.1322, 0.8678, 0.7138]], "relaxed_in": "r²SCAN", "starting_structure": "a guess, made by putting other elements into another crystal's structure, and relaxing or resizing it with learned potentials"}, "values": {"refractive_index_at_long_wavelengths": 1.99, "electronic_permittivity": 3.95, "refractive_index_at_589_nm": 2.03, "birefringence_at_long_wavelengths": 0.005, "birefringence_at_589_nm": 0.002, "abbe_number": 32, "onset_of_direct_absorption_at_1_per_μm_eV": 4.94, "onset_above_band_gap_eV": 0.26, "onset_of_direct_absorption_at_10_per_μm_eV": 5.17, "direct_absorption_at_589_nm_per_μm": 0, "efficiency_of_an_ideal_solar_cell_0.5_μm_thick_by_direct_absorption_percent": 0.0}, "ground_state": {"method": "r²SCAN", "program": "dft", "energy_above_hull_meV_per_atom": 21, "magnetic_order": "ferromagnetic", "kind_of_order_is_decided_in_this_method": false}, "notes_on_the_results": {"notes": ["Every transition is moved up by 1.07 eV, which makes the least direct gap 4.93 eV, as in HSE06. The band gap in HSE06 is 4.68 eV, and without phonons nothing is absorbed between the two.", "The transition across r²SCAN's least direct gap, at the zone-boundary point k = (0, 0.5, 1), is forbidden or nearly so: its Kane energy 2|p|²/m is under 0.01 eV. The first transition at that point whose mean Kane energy is 1 eV or more lies 0.67 eV higher.", "Some polarisation reaches 1 per μm at 4.93 eV, and at 5.03 eV all of them do, a spread of 0.09 eV. By axis, it is first reached at 4.93 eV across c and 5.03 eV along c.", "Up to 12 eV, the mean ε₂, smoothed by 0.1 eV, has peaks of 3.4 at 5.5 eV and 4.7 at 9.2 eV.", "The onsets share the error of HSE06's gap. In our tests on crystals other than halides to which it gave 4 to 6 eV, HSE06 missed 14 measured band gaps by 0.4 eV on average, nearly always too narrow, and 28 edges of absorption by as much, either way.", "The remaining notes are on the crystal's structure and ground state.", "The magnetic order is undecided, since the lowest states are too close to rank with confidence."]}, "run_times": {"this_property": ["HSE06 single point with band energies (18 atoms, 3×3×3 k-mesh, bands at 5 k-points, spin-polarised): 25 s on 16 vCPUs (AMD EPYC).", "r²SCAN single point with independent-particle optics (18 atoms, 6×6×6 k-mesh, 152 bands, k·p interpolation between the k-points, spin-polarised): 47 s on 16 vCPUs (Intel Xeon).", "r²SCAN single point with independent-particle optics (18 atoms, 6×6×6 k-mesh, 1 k-point for the optics, 44 empty bands, spin-polarised): 48 s on 16 vCPUs (Intel Xeon).", "Together these used 32 vCPU-minutes."]}}